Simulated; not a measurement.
{"material": "P-3m1 Sc₂C(0001) on P-3m1 Ba₅Ta₄O₁₅(0001)", "family": "metals on semiconductors and insulators", "design": {"substrate": "Ba5Ta4O15", "film": "Sc2C", "fit": 1}, "method": "One abrupt interface between two stoichiometric slabs in vacuum, at 0 K, with the film strained to the substrate. Indices are on the axes of each space group's standard setting. Each crystal was relaxed beforehand in r²SCAN+rVV10 in VASP. The learned potential PET-MAD ranked its faces and endings, and with D3 chose the arrangement, and but for magnetic metals and some other magnets set the film's thinning and inner displacements and each slab's far face, which DFT holds as they are. r²SCAN+rVV10 in our DFT code (PAW, 480 eV, dipole correction) relaxed up to 6 Å on each side of the interface, and the same atoms of each slab alone, for up to three pairs of endings. The values are those of the pair with the highest work of separation less the cost of its two cuts, which is the potential's less what the bare slabs gain in DFT. Band edges are those of the unstrained bulk crystals in HSE06, plus any spin–orbit shift from r²SCAN in VASP, lined up by the atoms' potentials in each slab's middle, and followed to the interface along any field there.", "check_against_measurements": {"summary": "The barriers were compared with published measurements on 249 pairs, whatever face was measured and with a pair's two barriers related by its measured gap, and were 0.45 eV off for electrons and 0.53 for holes (root mean square), with the largest misses on wide gaps. Their differences between two substrates under one metal beat predicting none, though for electrons only narrowly without the gaps of over 5 eV, but those between two metals on one substrate didn't: they were 0.44 eV off against 0.38, though 70% of those measured at 0.2 eV or more had the right sign. The works were compared with those of 62 pairs, mostly from liquid drops on ceramics or glass and then raised by 28% (the median by which the solid metals' calculated surface energies exceed their liquids' measured surface tensions), and were 0.76 J/m² too high on average, most of all on nitrides, SiC and diamond, and their differences were worse than predicting none (1.04 against 0.54 J/m²). The dipole is unchecked. Where two metals' barriers were calculated to differ by 0.65 eV or more, the measured difference was typically a third of that, so a ranking of metals is the calculation's, and may not hold in real contacts. The 25 electron barriers that were calculated at 0.6 eV or less, with 1.5 eV or more for holes, were 0.5 eV too low on average. About a fifth of the library was added after this comparison: most of its magnets, ordered alloys and semimetals, every crystal of over 24 atoms, and those with Pr, Nd or a noble gas. Eleven electron barriers with those metals, seven of them Cr's, were then 0.77 eV off, or 0.43 without Cr on BN, which was 2.2 eV too low. Three more were stopped unfinished.", "properties": {"electron barrier": {"bar": "missed, with an error in a change of substrate of 0.63 eV, against a bar of 0.40 and 1.31 for predicting no change", "least_change_taken_as_resolved": "0.65 eV"}, "hole barrier": {"bar": "missed, with an error in a change of substrate of 0.80 eV, against a bar of 0.40 and 1.71 for predicting no change", "least_change_taken_as_resolved": "0.8 eV"}}, "failed": {"a barrier's change between two metals on one substrate": "an error of 0.44 eV, against a bar of 0.40 and 0.38 for predicting no change", "work of separation": "an error in a change of 1.04 J/m², against a bar of 0.45 and 0.54 for predicting no change"}}, "known_limit": "Against measurements of liquid metals on crystals with a gap, this method's works of separation did worse than predicting no change. They are those of ideal, clean faces, and can be many times the measured ones, above all on diamond, SiC and nitrides.", "warnings": ["Nothing tests how far the two crystals would react in time, or whether this interface could be grown. Other faces, endings or oxygen contents can give very different values."], "caution": "Some of these results are doubtful; see the notes after them.", "substrate": {"formula": "Ba5Ta4O15", "space_group": "P-3m1", "lattice_lengths_A": [5.779, 5.779, 11.782], "face": "(0001)", "cells_in_the_ending": 1, "outer_planes_before_relaxing": "Ba, O₃ at 0.5 Å, Ta at 1.4 Å, BaO₃ at 2.8 Å", "on_the_relaxed_bare_face": "each element's outermost atom lies at a depth of 0.0 Å for Ba, 0.3 Å for O and 1.2 Å for Ta", "hse06_gap_eV": 4.35, "r2scan_rvv10_gap_without_spin_orbit_coupling_eV": 3.53, "spin_orbit_coupling_included": true, "bare_ionisation_energy_eV": 5.79, "bare_electron_affinity_eV": 1.44}, "film": {"formula": "Sc2C", "space_group": "P-3m1", "lattice_lengths_A": [3.322, 3.322, 5.645], "face": "(0001)", "cells_in_the_ending": 1, "outer_planes_before_relaxing": "Sc, C at 1.2 Å, Sc at 2.5 Å", "on_the_relaxed_bare_face": "each element's outermost atom lies at a depth of 0.0 Å for Sc and 1.1 Å for C", "note": "The lattice lengths are the unstrained crystal's, and the bare levels the strained film's.", "bare_work_function_eV": 4.2}, "fit": "3 cells of Sc₂C(0001) on 1 of Ba₅Ta₄O₁₅(0001), with [01-10] along [11-20], in 28.9 Å² and 75 atoms; the film is strained by +0.4% and +0.4% in the plane and +0.2% along its normal", "values": {"electron_barrier_eV": 0.5, "hole_barrier_eV": 3.85, "work_of_separation_J_per_m2": 1.43, "shortest_distance_across_A": 2.09, "interface_dipole_eV": 2.25}, "standard_errors": {}, "definitions": {"electron_barrier_eV": "The substrate's conduction edge less the Fermi level.", "hole_barrier_eV": "The Fermi level less the substrate's valence edge.", "work_of_separation_J_per_m2": "The energy to part the interface into two relaxed slabs, with the film still strained.", "shortest_distance_across_A": "The shortest distance between an atom of the substrate and one of the film.", "interface_dipole_eV": "How far joining raises the film's levels against the substrate's, from where a common vacuum level puts them."}, "search": ["the learned potential PET-MAD, with D3's dispersion, relaxed 32 placings, and has a work of separation of 1.70 J/m² for this one", "Ba₅Ta₄O₁₅ ends, before relaxing and in one cell of its face, in Ba, O₃ at 0.5 Å, Ta at 1.4 Å, BaO₃ at 2.8 Å", "Sc₂C ends, before relaxing and in one cell of its face, in Sc, C at 1.2 Å, Sc at 2.5 Å"], "other_endings": [], "bonding": "shortest distance across 2.09 Å (Sc–O, the film's atom first); contacts within 1.17 times their covalent radii and 0.7 Å of both atoms' shortest: Sc–O 17.3 per nm² at 2.09–2.44 Å, Sc–Ba 6.9 per nm² at 2.94–2.95 Å, C–Ba 3.5 per nm² at 3.34 Å", "structure": {"cell_A": [[5.779, 0.0, 0.0], [-2.889, 5.005, 0.0], [0.0, 0.0, 50.4]], "symbols": "Ba O O O Ta Ba O O O Ta Ba O O O Ta O O O Ba Ta O O O Ba Ba O O O Ta Ba O O O Ta Ba O O O Ta O O O Ba Ta O O O Ba Sc C Sc Sc C Sc Sc C Sc Sc C Sc Sc C Sc Sc C Sc Sc C Sc Sc C Sc Sc C Sc", "substrate_atoms": 48, "positions_from_the_learned_potential_A": [[0.0, 3.34, 6.93], [2.89, 3.37, 7.25], [1.41, 0.82, 7.24], [4.36, 0.81, 7.24], [5.78, 0.0, 8.09], [2.89, 1.67, 9.26], [-0.0, 1.7, 9.56], [1.42, 4.15, 9.56], [-1.41, 4.15, 9.56], [-0.0, 3.34, 10.6], [0.0, 0.0, 11.83], [-1.44, 2.5, 11.83], [1.44, 2.5, 11.83], [2.89, -0.0, 11.83], [2.89, 1.67, 13.05], [2.89, 3.32, 14.08], [1.46, 0.84, 14.08], [4.32, 0.84, 14.08], [-0.0, 3.34, 14.33], [0.0, 0.0, 15.53], [-0.0, 1.64, 16.39], [1.47, 4.18, 16.39], [-1.47, 4.18, 16.39], [2.89, 1.67, 16.92], [-0.0, 3.34, 18.52], [2.89, 3.36, 19.05], [1.42, 0.82, 19.05], [4.36, 0.82, 19.05], [0.0, 0.0, 19.91], [2.89, 1.67, 21.11], [-0.0, 1.68, 21.36], [1.43, 4.16, 21.36], [-1.43, 4.16, 21.36], [-0.0, 3.34, 22.39], [0.0, 0.0, 23.61], [-1.44, 2.5, 23.61], [1.44, 2.5, 23.61], [2.89, -0.0, 23.61], [2.88, 1.67, 24.73], [2.84, 3.36, 25.93], [1.43, 0.83, 25.95], [4.36, 0.85, 25.98], [0.01, 3.34, 26.01], [-2.88, 4.99, 27.2], [0.24, 1.46, 28.56], [1.53, 4.24, 28.46], [-1.45, 4.03, 28.15], [2.91, 1.66, 27.93], [4.4, 0.95, 43.47], [0.55, 0.95, 42.31], [2.48, 4.29, 41.05], [4.39, 0.98, 38.02], [0.54, 0.98, 36.79], [2.47, 4.32, 35.56], [0.6, 0.99, 32.61], [2.5, 1.0, 31.14], [-1.42, 4.28, 30.21], [1.51, 2.62, 43.47], [3.44, 2.62, 42.31], [2.48, 0.95, 41.05], [1.5, 2.65, 38.02], [3.43, 2.65, 36.79], [2.47, 0.98, 35.56], [3.41, 2.58, 32.56], [-0.42, 2.66, 31.4], [4.6, 0.86, 30.2], [-1.38, 4.29, 43.47], [0.55, 4.29, 42.31], [-0.41, 2.62, 41.05], [-1.39, 4.32, 38.02], [0.54, 4.32, 36.79], [-0.42, 2.65, 35.56], [0.53, 4.35, 32.61], [2.49, 4.31, 31.45], [1.33, 2.74, 30.17]], "relaxed_positions_A": [[0.0, 3.34, 6.93], [2.89, 3.37, 7.25], [1.41, 0.82, 7.24], [4.36, 0.81, 7.24], [5.78, 0.0, 8.09], [2.89, 1.67, 9.26], [-0.0, 1.7, 9.56], [1.42, 4.15, 9.56], [-1.41, 4.15, 9.56], [-0.0, 3.34, 10.6], [0.0, 0.0, 11.83], [-1.44, 2.5, 11.83], [1.44, 2.5, 11.83], [2.89, 0.0, 11.83], [2.89, 1.67, 13.05], [2.89, 3.32, 14.08], [1.46, 0.84, 14.08], [4.32, 0.84, 14.08], [0.0, 3.34, 14.33], [0.0, 0.0, 15.53], [0.0, 1.64, 16.39], [1.47, 4.18, 16.39], [-1.47, 4.18, 16.39], [2.89, 1.67, 16.92], [0.0, 3.34, 18.52], [2.89, 3.36, 19.05], [1.42, 0.82, 19.05], [4.36, 0.82, 19.05], [0.0, 0.0, 19.91], [2.89, 1.67, 21.11], [0.0, 1.68, 21.36], [1.43, 4.16, 21.36], [-1.43, 4.16, 21.36], [0.0, 3.34, 22.39], [0.0, 0.0, 23.61], [-1.44, 2.5, 23.61], [1.44, 2.5, 23.61], [2.89, 0.0, 23.61], [2.89, 1.67, 24.72], [2.85, 3.36, 25.92], [1.43, 0.84, 25.94], [4.36, 0.85, 25.97], [0.02, 3.33, 26.02], [-2.87, 4.98, 27.21], [0.22, 1.45, 28.56], [1.56, 4.22, 28.45], [-1.43, 4.04, 28.16], [2.92, 1.66, 27.95], [4.41, 0.94, 43.53], [0.55, 0.93, 42.37], [2.48, 4.27, 41.1], [4.4, 0.97, 38.08], [0.54, 0.97, 36.85], [2.47, 4.3, 35.62], [0.59, 0.99, 32.68], [2.49, 1.0, 31.2], [-1.41, 4.29, 30.23], [1.52, 2.61, 43.53], [3.44, 2.6, 42.37], [2.48, 0.94, 41.1], [1.51, 2.64, 38.08], [3.43, 2.63, 36.85], [2.47, 0.97, 35.62], [3.41, 2.6, 32.6], [-0.41, 2.66, 31.42], [4.59, 0.87, 30.23], [-1.37, 4.27, 43.53], [0.55, 4.27, 42.37], [-0.41, 2.6, 41.1], [-1.38, 4.3, 38.08], [0.54, 4.3, 36.85], [-0.42, 2.63, 35.62], [0.53, 4.34, 32.66], [2.49, 4.32, 31.46], [1.33, 2.73, 30.19]], "largest_force_eV_per_A": 0.025}, "notes_on_the_results": {"warnings": ["The joined cell has rearranged, moving an atom of Sc in Sc₂C by 2.1 Å, and another search could end elsewhere.", "Alone, the slab of Sc₂C has rearranged, moving an atom of Sc by 1.9 Å, much as in the joined cell. Its bare levels are that slab's, and the work is measured against it."]}, "run_times": ["structure search with the learned potential PET-MAD and D3 (75 atoms): 177 s on 16 vCPUs (AMD EPYC).", "r²SCAN+rVV10 potentials and edges of a bulk crystal in our DFT code (24 atoms): 6 s on 16 vCPUs (AMD EPYC).", "HSE06 band edges of a bulk crystal in our DFT code (24 atoms): 8 s on 60 vCPUs (AMD EPYC).", "r²SCAN+rVV10 relaxation of a slab in our DFT code, 2 runs (48 to 75 atoms): 61 to 218 s each on 16 vCPUs (AMD EPYC).", "r²SCAN+rVV10 single point of a slab in our DFT code, 2 runs (48 to 75 atoms): 67 to 203 s each on 16 vCPUs (AMD EPYC).", "r²SCAN+rVV10 relaxation of a slab in our DFT code (27 atoms): 75 s on 16 vCPUs (AMD EPYC).", "r²SCAN+rVV10 single point of a slab in our DFT code (27 atoms): 52 s on 16 vCPUs (AMD EPYC)."]}